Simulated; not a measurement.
{"property": "segregation of a dopant, solute or vacancy to a planar fault", "host": "Zr", "host_structure": "hcp", "fault": "I2 stacking fault on (0 0 0 1)", "guest": "interstitial B", "series": ["Interstitials at the I2 stacking fault on (0 0 0 1) in hcp Zr"], "definition": "A segregation energy is that of the cell with the guest at a site, less that with it at the reference, 12.9 Å from the fault's middle. A negative one means that the fault binds the guest.", "method": "r²SCAN, with plane waves and PAW, in a fixed periodic cell of 120 sites, in which the faults lie 26 Å apart and the guest 11.2 Å from its images. The learned potential PET-MAD, which knows no charge, relaxed 10 starts, in the empty spheres near the fault and far from it. r²SCAN relaxed every atom from 4 starts, among them the potential's lowest forms, keeping each start's symmetry. The plane waves faded out smoothly about a cutoff of 300 eV, with Gaussian smearing of 0.2 eV, and energies are taken to zero width. It was relaxed on 3×3×1 k-points, and its energy is on 6×6×2. The DFT code's search for lower electronic states ran on each final structure, on the coarser mesh, and included magnetic ones. PBEsol and RPBE repeated the main sites as single points on r²SCAN's structures, at 300 and 300 eV. The structures were scaled by 0.986 for PBEsol and 1.007 for RPBE, which brings the pure host to that functional's own volume. There is no spin–orbit coupling, and no vibration or temperature. Neighbours are listed out to 3.89 Å, or to 1.22 times the nearest one's distance if that is more.", "known_errors": "These segregation energies haven't been checked against measurements. Wider or longer cells, or denser k-meshes, moved the energies of ten substitutional solutes in nonmagnetic elemental metals by 0.005 eV (5%) on average, and at most by 0.02. Larger cells weren't tried in compounds. A search with three times the starts and no symmetry changed one of 13 cases drawn at random, none of them an interstitial, by over 0.01 eV. That was Ni in TiN, by 0.06, which can leave its site in several directions. A metal's expansion is an estimate, corrected by the finer mesh's stress and a guessed stiffness, and can differ by 0.05 Å from its relaxed structure's.", "segregation_energy_on_the_lowest_site_found_in_the_fault's_own_layers_eV": {"r2SCAN": -0.282, "PBEsol": -0.122, "RPBE": -0.2}, "agreement": "The methods agree on the sign. They span 0.16, or 79% of their mean size.", "sites": [{"height_ang": 0.0, "segregation_energy_eV": {"r2SCAN": -0.282, "PBEsol": -0.122, "RPBE": -0.2}, "r2SCAN": {"neighbours_ang": "6 Zr at 2.351", "segregation_on_the_coarser_mesh_eV": -0.337}}, {"height_ang": -2.57, "segregation_energy_eV": {"r2SCAN": -0.232}, "r2SCAN": {"neighbours_ang": "6 Zr at 2.346", "segregation_on_the_coarser_mesh_eV": -0.27}}, {"height_ang": -3.93, "segregation_energy_eV": {"r2SCAN": 1.131}, "r2SCAN": {"neighbours_ang": "2 Zr at 2.262, 1 Zr at 2.430, 1 Zr at 2.437, 1 Zr at 2.464, 1 Zr at 2.488, 2 Zr at 3.768, 2 Zr at 3.862", "segregation_on_the_coarser_mesh_eV": 1.098}}, {"height_ang": -12.91, "role": "the reference", "stands_at_eV": 0.0, "r2SCAN": {"neighbours_ang": "6 Zr at 2.333"}}], "relaxation_volume_at_the_reference_from_the_cell's_pressure_r2SCAN_ang3": 10.8, "clean_fault_r2SCAN": {"energy_mJ_per_m2": 286, "expansion_along_the_normal_ang": 0.04, "volume_for_each_site_ang3": 23.54}, "perfect_crystal_r2SCAN": {"space_group": "P6_3/mmc (194)", "unstrained_cell_to_which_the_indices_refer": {"a_ang": 3.245, "b_ang": 3.245, "c_ang": 5.155, "alpha": 90.0, "beta": 90.0, "gamma": 120.0}, "bulk_modulus_at_fixed_shape_and_sites_GPa": 95}, "structures_r2SCAN": {"about": "The atoms are those nearest the guest, in Å from it, with z along the fault's normal.", "cell_ang": [[9.734, -5.62, 0.0], [0.0, 11.24, 0.0], [-1.622, -0.937, 25.819]], "at_a_height_of_0.0_ang": ["B 0.000 0.000 0.000", "Zr 1.663 0.960 -1.356", "Zr -1.663 -0.960 1.356", "Zr -1.672 0.956 -1.351", "Zr 0.008 1.926 1.351", "Zr -0.008 -1.926 -1.351", "Zr 1.672 -0.956 1.351", "Zr -0.007 -0.004 -3.981", "Zr 0.007 0.004 3.981", "Zr -0.006 3.830 -1.324", "Zr 0.006 -3.830 1.324", "Zr 3.314 -1.920 -1.324", "Zr -3.314 1.920 1.324", "Zr 3.326 1.920 1.321", "Zr -3.326 -1.920 -1.321", "Zr 1.612 2.831 -3.903", "Zr -3.258 0.019 3.903", "Zr -1.612 -2.831 3.903", "Zr 1.638 -2.819 -3.900", "Zr 1.622 -2.828 3.900", "Zr 3.258 -0.019 -3.903", "Zr -1.622 2.828 -3.900", "Zr -1.638 2.819 3.900", "Zr 1.651 2.820 3.899", "Zr -3.268 -0.020 -3.899", "Zr -1.651 -2.820 -3.899", "Zr 3.268 0.020 3.899", "Zr 3.231 3.744 -1.300", "Zr -4.858 -0.926 1.300", "Zr 4.858 0.926 -1.300"], "at_the_reference": ["B 0.000 0.000 0.000", "Zr -1.644 -0.949 1.357", "Zr 1.644 0.949 -1.357", "Zr -0.002 1.899 1.355", "Zr 1.644 -0.951 1.355", "Zr 0.002 -1.899 -1.355", "Zr -1.644 0.951 -1.355", "Zr 3.269 1.887 1.320", "Zr -3.269 -1.887 -1.320", "Zr -0.001 -3.777 1.321", "Zr 3.271 -1.888 -1.321", "Zr -3.271 1.888 1.321", "Zr 0.001 3.777 -1.321", "Zr 1.633 0.943 3.898", "Zr -1.633 -0.943 -3.898", "Zr -0.001 -1.890 3.898", "Zr 1.638 -0.944 -3.898", "Zr -1.638 0.944 3.898", "Zr 0.001 1.890 -3.898", "Zr 3.252 3.756 -1.298", "Zr 4.879 0.939 -1.298", "Zr -3.252 -3.756 1.298", "Zr -1.628 4.694 1.298", "Zr 1.628 -4.694 -1.298", "Zr 3.252 -3.757 1.298", "Zr -3.252 3.757 -1.298", "Zr -4.879 -0.939 1.298", "Zr 0.002 -3.781 -3.891", "Zr 3.273 -1.892 3.891", "Zr -3.273 1.892 -3.891"]}, "run_times": ["r²SCAN relaxation of the perfect crystal, in the DFT code (2 atoms): 15 s on 8 vCPUs (AMD EPYC).", "r²SCAN relaxation of a fault, with single points of it and of the perfect crystal, in the DFT code (10 atoms): 122 s on 16 vCPUs (AMD EPYC).", "a search of a guest's sites and forms on the learned potential PET-MAD (120 atoms): 49 s on 16 vCPUs (Intel Xeon).", "r²SCAN runs of the wide cell without a guest, in the DFT code, 2 runs (120 atoms): 141 to 317 s each on 16 vCPUs (AMD EPYC, AMD EPYC 9755).", "r²SCAN relaxation and single point of a guest at one site, in the DFT code, 4 runs (121 atoms): 723 to 1,438 s each on 16 vCPUs (AMD EPYC, AMD EPYC 9755, Intel Xeon, Intel Xeon 6975P-C).", "PBEsol search for the perfect crystal's volume, in the DFT code (2 atoms): 27 s on 8 vCPUs (Intel Xeon).", "PBEsol single points on r²SCAN's structures, in the DFT code, 2 runs (121 atoms): 541 to 994 s each on 16 vCPUs (Intel Xeon).", "RPBE search for the perfect crystal's volume, in the DFT code (2 atoms): 25 s on 8 vCPUs (Intel Xeon).", "RPBE single points on r²SCAN's structures, in the DFT code, 2 runs (121 atoms): 382 to 552 s each on 16 vCPUs (AMD EPYC, Intel Xeon)."]}